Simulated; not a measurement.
{"formula": "Mg15ZnO16", "space_group": "P4/mmm", "property": "elastic stiffness", "method": {"name": "r²SCAN, from the stresses under strains of about 1% with the atoms relaxed, at 0 K", "program": "dft", "known_error": "In our tests of r²SCAN on semiconductors and insulators without moments, the bulk modulus was typically 6% from the measured one (167 crystals), and the shear modulus 4%, mostly too high (57)."}, "notes": ["The constants are the independent ones, in Voigt's notation, with x along a and y in the plane of a and b.", "The first three moduli are a polycrystal's, as Hill's means of Reuss's and Voigt's bounds, and they give the sound speeds and the Debye temperature. The hydrostatic bulk modulus is a single crystal's, in the limit of zero pressure. The minimum conductivity is Cahill's estimate of what vibrations alone would carry in the same solid fully disordered, at high temperature, and isn't the crystal's.", "An elastically stable crystal can still have unstable vibrations.", "The remaining notes are on the crystal's structure and ground state.", "The gap in r²SCAN is typically 20 to 30% too narrow, by our tests."], "values": {"bulk_modulus_GPa": 168, "shear_modulus_GPa": 130, "young_modulus_GPa": 310, "poisson_ratio": 0.19, "elastically_stable": true, "elastic_constants_GPa": {"C11": 355, "C12": 50.2, "C13": 99.8, "C33": 306, "C44": 152, "C66": 102}, "density_g_per_cm3": 3.82, "hydrostatic_bulk_modulus_GPa": 168, "bulk_modulus_bounds_GPa": [168, 168], "shear_modulus_bounds_GPa": [128, 132], "universal_anisotropy_index": 0.19, "bulk_over_shear_modulus": 1.3, "young_moduli_along_x_y_z_GPa": [322, 322, 257], "linear_compressibilities_along_x_y_z_per_TPa": [1.98, 1.98, 1.98], "longitudinal_sound_speed_km_per_s": 9.46, "transverse_sound_speed_km_per_s": 5.83, "mean_sound_speed_km_per_s": 6.44, "debye_temperature_K": 911, "minimum_lattice_thermal_conductivity_W_per_m_K": 2.7}, "structure": {"cell": {"a": 5.952, "c": 8.418}, "sites": [["Mg", "1a", 0, 0, 0], ["Mg", "1b", 0, 0, 0.5], ["Mg", "1c", 0.5, 0.5, 0], ["Mg", "2e", 0, 0.5, 0.5], ["Mg", "2f", 0, 0.5, 0], ["Mg", "8r", 0.25, 0.25, 0.2501], ["Zn", "1d", 0.5, 0.5, 0.5], ["O", "2g", 0, 0, 0.2497], ["O", "2h", 0.5, 0.5, 0.2471], ["O", "4i", 0, 0.5, 0.2504], ["O", "4j", 0.2499, 0.2499, 0], ["O", "4k", 0.2474, 0.2474, 0.5]], "relaxed_in": "r²SCAN", "starting_structure": "a guess, made by putting other elements into another crystal's structure, and relaxing or resizing it with learned potentials"}, "ground_state": {"method": "r²SCAN", "program": "dft", "energy_above_hull_meV_per_atom": 6, "magnetic_order": "none"}, "run_times": {"this_property": ["r²SCAN relaxation in a fixed cell for the elastic constants, 4 runs (32 atoms, 64 k-points): from 25 s to 26 s (both of those: 4 steps) on 16 vCPUs (AMD EPYC), summing to 1.7 min."]}}